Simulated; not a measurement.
{"formula": "Cs2NaGdSb2", "space_group": "Ibam", "property": "magnetic ground state among collinear orders", "method": {"name": "r²SCAN+rVV10", "program": "dft", "known_error": "On compounds whose moments are Gd's in our tests, it told rightly whether a magnet has a net moment or is an antiferromagnet in 74 of 88, and gave a net moment to 14 of the 68 antiferromagnets. Its competing phases and elements may have used any of our builds. Put on one zero, their energies agreed within 0.13 meV per atom in nine of ten, but about one magnetic run in fifty ended in another state."}, "notes": ["The moments are spins alone, and a site's is that within a sphere whose radius is about 0.4 of its atom's shortest bond.", "The values with spin–orbit coupling rest on a further run, with no atom moved and the spins started along c. All the others leave it out.", "The gap in r²SCAN+rVV10 is typically 20 to 30% too narrow, by our tests."], "caution": "Some of these results are doubtful; see the notes after them.", "values": {"magnetic_order": "antiferromagnetic", "kind_of_order_is_decided_in_this_method": true, "net_moment_μB_per_formula_unit": 0.0, "site_moments_μB": {"Gd": [7.11, -7.11]}, "with_spin_orbit": {"sizes_of_spin_moments_μB": {"Gd": 7.09}}, "without_it_on_the_same_k_points": {"sizes_of_spin_moments_μB": {"Gd": 7.11}}, "list_of_orders": [{"order": "the ground state's order (spins opposed in all of the Gd–Gd pairs at 3.80 Å, all at 7.60 Å and half at 9.45 Å)", "energy_meV_per_magnetic_atom": -3.1}, {"order": "spins opposed in all of the Gd–Gd pairs at 3.80 Å, none at 7.60 Å and none at 9.45 Å", "energy_meV_per_magnetic_atom": -2.6}, {"order": "spins opposed in all of the Gd–Gd pairs at 3.80 Å, none at 7.60 Å and all at 9.45 Å", "energy_meV_per_magnetic_atom": -2.6}, {"order": "spins opposed in half of the Gd–Gd pairs at 3.80 Å, none at 7.60 Å and half at 9.45 Å", "energy_meV_per_magnetic_atom": -1.6}, {"order": "parallel spins", "energy_meV_per_magnetic_atom": 0}]}, "structure": {"cell": {"a": 7.6, "b": 17.305, "c": 7.606}, "sites": [["Cs", "8j", 0.2165, 0.1797, 0], ["Na", "4a", 0, 0, 0.25], ["Gd", "4b", 0.5, 0, 0.25], ["Sb", "8j", 0.229, 0.4053, 0]], "relaxed_in": "r²SCAN+rVV10", "starting_structure": "a guess, made by putting other elements into another crystal's structure, and relaxing or resizing it with learned potentials"}, "ground_state": {"method": "r²SCAN+rVV10", "program": "dft", "energy_above_hull_meV_per_atom": 0}, "notes_on_the_results": {"notes": ["By their coarse meshes of k-points, the list's energies can be several meV off.", "Spins are opposed in all of the Gd–Gd pairs at 3.80 Å.", "This is the lowest state found from eight collinear starts. The list's distances and energies, per Gd, are from rougher runs with fewer k-points, on the structure relaxed from parallel spins. With the full k-points, and relaxed only where that promised a gain, this state lies 2.9 meV per Gd below parallel spins. Relaxing this order promised next to no gain, so its structure is the one to which the parallel start relaxed. The list leaves out further states, from −1.3 up."]}}